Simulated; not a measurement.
{"material": "P2/c ScTaO₄(010) on Fm-3m KCl(100)", "family": "junctions of semiconductors and insulators", "design": {"substrate": "KCl", "film": "ScTaO4", "fit": 1}, "method": "One abrupt interface between two stoichiometric slabs in vacuum, at 0 K, with the film strained to the substrate. Indices are on the axes of each space group's standard setting. Each crystal was relaxed beforehand in r²SCAN+rVV10 in VASP. The learned potential PET-MAD ranked its faces and endings, and with D3 chose the arrangement, and but for magnetic metals and some other magnets set the film's thinning and inner displacements and each slab's far face, which DFT holds as they are. r²SCAN+rVV10 in our DFT code (PAW, 480 eV, dipole correction) relaxed up to 6 Å on each side of the interface, and the same atoms of each slab alone, for up to three pairs of endings. The values are those of the pair with the highest work of separation less the cost of its two cuts, which is the potential's less what the bare slabs gain in DFT. Band edges are those of the unstrained bulk crystals in HSE06, plus any spin–orbit shift from r²SCAN in VASP, lined up by the atoms' potentials in each slab's middle, and followed to the interface along any field there.", "check_against_measurements": {"summary": "The valence offsets were compared with published measurements on 103 pairs, whatever face was measured, and the conduction offsets on 40, many of them derived from measured gaps. They were 0.91 and 0.93 eV off (root mean square). Half of the valence offsets were within 0.38 eV, but 19 missed by over 1 eV, and the worst by 3.9 eV. Sorted afterwards, those with a face that is said to be made neutral by a partly filled plane, or with a warning of a field, did no better than predicting no change, and those with a gap of over 6 eV were about 1.2 eV off. The work and the dipole are unchecked. About a fifth of the library was added after this comparison: most of its magnets, ordered alloys and semimetals, every crystal of over 24 atoms, and those with Pr, Nd or a noble gas.", "properties": {"valence offset": {"bar": "missed, with a mean error in a change of 0.92 eV, against a bar of 0.35 and 1.76 for predicting no change", "least_change_taken_as_resolved": "0.95 eV"}, "conduction offset": {"bar": "missed, with a mean error in a change of 0.70 eV, against a bar of 0.35 and 1.42 for predicting no change", "least_change_taken_as_resolved": "0.95 eV"}}}, "known_limit": "Our DFT code often warns that a k-mesh, which is shifted off Γ, lacks the crystal's symmetry. For 107 bulk crystals with that warning, the HSE06 gaps were within 0.1 eV of VASP's. Its effect on the slabs is untested.", "warnings": ["Nothing tests how far the two crystals would react in time, or whether this interface could be grown. Other faces, endings or oxygen contents can give very different values."], "substrate": {"formula": "KCl", "space_group": "Fm-3m", "lattice_lengths_A": [6.24, 6.24, 6.24], "face": "(100)", "cells_in_the_ending": 1, "outer_planes_before_relaxing": "KCl, KCl at 3.1 Å", "on_the_relaxed_bare_face": "each element's outermost atom lies at a depth of 0.0 Å for Cl and 0.0 Å for K", "hse06_gap_eV": 6.59, "r2scan_rvv10_gap_without_spin_orbit_coupling_eV": 5.81, "spin_orbit_coupling_included": false, "bare_ionisation_energy_eV": 7.08, "bare_electron_affinity_eV": 0.49}, "film": {"formula": "ScTaO4", "space_group": "P2/c", "lattice_lengths_A": [4.803, 5.675, 5.108], "face": "(010)", "cells_in_the_ending": 1, "outer_planes_before_relaxing": "O₂, Sc at 0.4 Å, Ta at 1.2 Å, O₂ at 1.6 Å", "on_the_relaxed_bare_face": "each element's outermost atom lies at a depth of 0.0 Å for O, 0.6 Å for Sc and 1.1 Å for Ta", "note": "The lattice lengths are the unstrained crystal's, and the bare levels the strained film's.", "hse06_gap_eV": 5.79, "r2scan_rvv10_gap_without_spin_orbit_coupling_eV": 4.66, "spin_orbit_coupling_included": true, "bare_ionisation_energy_eV": 8.07, "bare_electron_affinity_eV": 2.28}, "fit": "4 cells of ScTaO₄(010) on 5 of KCl(100), with [001] along [01-3], in 97.4 Å² and 252 atoms; the film is strained by +3.0% and −3.6% in the plane and +0.0% along its normal", "values": {"valence_offset_eV": -0.21, "conduction_offset_eV": -1.01, "work_of_separation_J_per_m2": 0.38, "shortest_distance_across_A": 2.64, "interface_dipole_eV": 0.78, "alignment": "staggered (type II), with the lower conduction edge in ScTaO₄ and the higher valence edge in KCl"}, "standard_errors": {}, "definitions": {"valence_offset_eV": "The film's valence edge less the substrate's.", "conduction_offset_eV": "The film's conduction edge less the substrate's.", "work_of_separation_J_per_m2": "The energy to part the interface into two relaxed slabs, with the film still strained.", "shortest_distance_across_A": "The shortest distance between an atom of the substrate and one of the film.", "interface_dipole_eV": "How far joining raises the film's levels against the substrate's, from where a common vacuum level puts them."}, "search": ["the learned potential PET-MAD, with D3's dispersion, relaxed 32 placings, and has a work of separation of 0.40 J/m² for this one", "KCl ends, before relaxing and in one cell of its face, in KCl, KCl at 3.1 Å", "ScTaO₄ ends, before relaxing and in one cell of its face, in O₂, Sc at 0.4 Å, Ta at 1.2 Å, O₂ at 1.6 Å"], "other_endings": [], "bonding": "shortest distance across 2.64 Å (Sc–Cl, the film's atom first); contacts within 1.17 times their covalent radii and 0.7 Å of both atoms' shortest: Sc–Cl 2.1 per nm² at 2.64 Å, O–K 4.1 per nm² at 2.72–3.07 Å, Sc–K 2.1 per nm² at 3.69–3.74 Å", "structure": {"cell_A": [[4.413, 8.825, 0.0], [-8.825, 4.413, 0.0], [0.0, 0.0, 53.76]], "symbols": "K Cl K Cl K Cl K Cl K Cl K Cl K Cl K Cl K Cl K Cl K Cl K Cl K Cl K Cl K Cl K Cl K Cl K Cl K Cl K Cl K Cl K Cl K Cl K Cl K Cl K Cl K Cl K Cl K Cl K Cl O O Sc Ta O O O O Ta Sc O O O O Sc Ta O O O O Ta Sc O O O O Sc Ta O O O O Ta Sc O O O O Sc Ta O O O O Ta Sc O O O O Sc Ta O O O O Ta Sc O O O O Sc Ta O O O O Ta Sc O O O O Sc Ta O O O O Ta Sc O O O O Sc Ta O O O O Ta Sc O O O O Sc Ta O O O O Ta Sc O O O O Sc Ta O O O O Ta Sc O O O O Sc Ta O O O O Ta Sc O O O O Sc Ta O O O O Ta Sc O O O O Sc Ta O O O O Ta Sc O O O O Sc Ta O O O O Ta Sc O O O O Sc Ta O O O O Ta Sc O O O O Sc Ta O O O O Ta Sc O O", "substrate_atoms": 60, "positions_from_the_learned_potential_A": [[-2.21, 6.62, 7.04], [-4.42, 4.41, 7.01], [-4.41, 4.42, 10.13], [-2.2, 6.62, 10.13], [-2.21, 6.62, 13.26], [-4.41, 4.41, 13.26], [-4.41, 4.41, 16.38], [-2.21, 6.62, 16.38], [-2.2, 6.65, 19.43], [-4.37, 4.38, 19.51], [-4.43, 4.51, 22.67], [-2.16, 6.6, 22.36], [-2.21, 11.03, 7.04], [-4.42, 8.83, 7.01], [-4.41, 8.83, 10.13], [-2.2, 11.03, 10.13], [-2.21, 11.03, 13.26], [-4.41, 8.83, 13.26], [-4.41, 8.83, 16.38], [-2.21, 11.03, 16.38], [-2.19, 11.02, 19.45], [-4.45, 8.86, 19.51], [-4.4, 8.77, 22.69], [-2.16, 11.03, 22.4], [-6.62, 6.62, 7.04], [-0.0, 0.0, 7.01], [-8.82, 4.42, 10.13], [-6.62, 6.62, 10.13], [-6.62, 6.62, 13.26], [-0.0, 0.0, 13.26], [0.0, 0.0, 16.38], [-6.62, 6.62, 16.38], [-6.61, 6.58, 19.45], [4.35, 8.79, 19.52], [-4.27, 13.11, 22.69], [-6.7, 6.65, 22.39], [2.21, 6.62, 7.04], [-0.0, 4.41, 7.01], [0.01, 4.42, 10.13], [2.21, 6.62, 10.13], [2.21, 6.62, 13.26], [0.0, 4.41, 13.26], [-0.0, 4.41, 16.38], [2.21, 6.62, 16.38], [2.18, 6.59, 19.54], [-0.0, 4.41, 19.51], [-0.01, 4.41, 22.76], [2.06, 6.65, 23.17], [-2.21, 2.21, 7.04], [-0.0, 8.83, 7.01], [0.01, 8.83, 10.13], [-2.2, 2.21, 10.13], [-2.21, 2.21, 13.26], [0.0, 8.83, 13.26], [-0.0, 8.83, 16.38], [-2.21, 2.21, 16.38], [-2.16, 2.21, 19.55], [0.07, 8.85, 19.53], [-0.09, 8.9, 22.74], [-1.96, 2.08, 23.21], [-3.8, 4.62, 46.75], [-2.54, 1.84, 46.74], [0.14, 4.33, 46.15], [-3.17, 3.23, 45.67], [-2.63, 6.77, 45.1], [-1.5, 4.11, 45.1], [-2.62, 1.92, 43.97], [-3.72, 4.54, 43.97], [-2.06, 5.43, 43.45], [-0.96, 2.12, 42.76], [-1.26, 4.15, 42.33], [-2.87, 6.71, 42.33], [-3.98, 4.5, 41.08], [-2.35, 1.95, 41.08], [0.14, 4.33, 40.68], [-3.17, 3.23, 39.94], [-2.62, 6.71, 39.46], [-1.51, 4.16, 39.46], [-2.61, 1.95, 38.3], [-3.72, 4.5, 38.3], [-2.06, 5.43, 37.82], [-0.96, 2.12, 37.08], [-1.25, 4.16, 36.68], [-2.87, 6.71, 36.68], [-3.98, 4.5, 35.4], [-2.35, 1.95, 35.4], [0.14, 4.33, 35.0], [-3.17, 3.23, 34.26], [-2.62, 6.71, 33.78], [-1.51, 4.16, 33.78], [-2.61, 1.95, 32.62], [-3.72, 4.5, 32.62], [-2.06, 5.43, 32.14], [-0.96, 2.12, 31.4], [-1.25, 4.16, 31.0], [-2.87, 6.71, 31.0], [-3.94, 4.54, 29.77], [-2.34, 1.97, 29.72], [0.15, 4.33, 29.35], [-3.09, 3.31, 28.62], [-2.57, 6.9, 28.12], [-1.47, 4.26, 28.13], [-2.54, 2.02, 26.92], [-3.64, 4.7, 27.05], [-2.01, 5.6, 26.43], [-1.02, 2.19, 25.67], [-1.34, 4.26, 25.32], [-2.7, 7.01, 25.42], [-1.59, 9.03, 46.75], [-0.33, 6.25, 46.74], [2.35, 8.75, 46.15], [-0.96, 7.64, 45.67], [-0.42, 11.18, 45.1], [0.7, 8.52, 45.1], [-0.41, 6.34, 43.97], [-1.51, 8.95, 43.97], [0.14, 9.85, 43.45], [1.25, 6.53, 42.76], [0.95, 8.56, 42.33], [-0.66, 11.13, 42.33], [-1.77, 8.91, 41.08], [-0.15, 6.37, 41.08], [2.35, 8.74, 40.68], [-0.96, 7.64, 39.94], [-0.41, 11.12, 39.46], [0.7, 8.57, 39.46], [-0.41, 6.37, 38.3], [-1.52, 8.92, 38.3], [0.14, 9.85, 37.82], [1.25, 6.54, 37.08], [0.95, 8.57, 36.68], [-0.67, 11.12, 36.68], [-1.77, 8.91, 35.4], [-0.15, 6.37, 35.4], [2.35, 8.74, 35.0], [-0.96, 7.64, 34.26], [-0.41, 11.12, 33.78], [0.7, 8.57, 33.78], [-0.41, 6.37, 32.62], [-1.52, 8.92, 32.62], [0.14, 9.85, 32.14], [1.25, 6.54, 31.4], [0.95, 8.57, 31.0], [-0.67, 11.12, 31.0], [-1.73, 8.95, 29.78], [-0.12, 6.38, 29.73], [2.35, 8.74, 29.36], [-0.88, 7.71, 28.64], [-4.8, 2.54, 28.06], [0.73, 8.69, 28.14], [-0.31, 6.46, 26.93], [-1.45, 9.13, 27.09], [0.2, 9.94, 26.43], [1.29, 6.5, 25.69], [0.73, 8.54, 25.34], [-4.86, 2.5, 25.34], [0.61, 2.41, 46.75], [-6.95, 4.05, 46.74], [-4.27, 6.54, 46.15], [-7.58, 5.44, 45.67], [1.78, 4.57, 45.1], [-5.91, 6.31, 45.1], [-7.03, 4.13, 43.97], [0.69, 2.33, 43.97], [-6.48, 7.64, 43.45], [-5.37, 4.33, 42.76], [-5.67, 6.36, 42.33], [1.54, 4.51, 42.33], [0.44, 2.29, 41.08], [-6.77, 4.16, 41.08], [-4.27, 6.54, 40.68], [-7.58, 5.43, 39.94], [1.79, 4.5, 39.46], [-5.92, 6.36, 39.46], [-7.02, 4.16, 38.3], [0.69, 2.3, 38.3], [-6.48, 7.64, 37.82], [-5.37, 4.33, 37.08], [-5.66, 6.37, 36.68], [1.54, 4.5, 36.68], [0.44, 2.29, 35.4], [-6.77, 4.16, 35.4], [-4.27, 6.54, 35.0], [-7.58, 5.43, 34.26], [1.79, 4.5, 33.78], [-5.92, 6.36, 33.78], [-7.02, 4.16, 32.62], [0.69, 2.3, 32.62], [-6.48, 7.64, 32.14], [-5.37, 4.33, 31.4], [-5.66, 6.37, 31.0], [1.54, 4.5, 31.0], [0.41, 2.28, 29.73], [-6.81, 4.12, 29.77], [-4.27, 6.53, 29.29], [-7.66, 5.36, 28.63], [1.76, 4.41, 28.13], [-5.96, 6.18, 28.1], [-7.11, 3.97, 27.06], [0.6, 2.22, 26.91], [-6.53, 7.49, 26.41], [-5.36, 4.27, 26.23], [-5.82, 6.09, 25.39], [1.65, 4.44, 25.32], [2.82, 6.83, 46.75], [-4.75, 8.46, 46.74], [-2.07, 10.95, 46.15], [-5.38, 9.85, 45.67], [3.99, 8.98, 45.1], [-3.71, 10.72, 45.1], [-4.83, 8.54, 43.97], [2.9, 6.75, 43.97], [-4.27, 12.05, 43.45], [-3.16, 8.74, 42.76], [-3.46, 10.77, 42.33], [3.75, 8.92, 42.33], [2.64, 6.71, 41.08], [-4.56, 8.57, 41.08], [-2.06, 10.95, 40.68], [-5.37, 9.85, 39.94], [4.0, 8.91, 39.46], [-3.71, 10.78, 39.46], [-4.82, 8.57, 38.3], [2.9, 6.71, 38.3], [-4.27, 12.05, 37.82], [-3.17, 8.74, 37.08], [-3.46, 10.78, 36.68], [3.74, 8.91, 36.68], [2.64, 6.71, 35.4], [-4.56, 8.57, 35.4], [-2.06, 10.95, 35.0], [-5.37, 9.85, 34.26], [4.0, 8.91, 33.78], [-3.71, 10.78, 33.78], [-4.82, 8.57, 32.62], [2.9, 6.71, 32.62], [-4.27, 12.05, 32.14], [-3.17, 8.74, 31.4], [-3.46, 10.78, 31.0], [3.74, 8.91, 31.0], [2.63, 6.69, 29.72], [-4.6, 8.54, 29.77], [-2.06, 10.94, 29.27], [-5.45, 9.77, 28.62], [3.96, 8.82, 28.13], [-3.74, 10.56, 28.05], [-4.9, 8.39, 27.04], [2.81, 6.67, 26.93], [-4.35, 11.98, 26.41], [-3.18, 8.83, 26.22], [-3.73, 10.58, 25.32], [3.92, 8.96, 25.32]], "relaxed_positions_A": [[-2.21, 6.62, 7.04], [-4.42, 4.41, 7.01], [-4.41, 4.42, 10.13], [-2.2, 6.62, 10.13], [-2.21, 6.62, 13.26], [-4.41, 4.41, 13.26], [-4.41, 4.41, 16.38], [-2.21, 6.62, 16.38], [-2.19, 6.66, 19.43], [-4.36, 4.39, 19.51], [-4.4, 4.5, 22.66], [-2.12, 6.61, 22.37], [-2.21, 11.03, 7.04], [-4.42, 8.83, 7.01], [-4.41, 8.83, 10.13], [-2.2, 11.03, 10.13], [-2.21, 11.03, 13.26], [-4.41, 8.83, 13.26], [-4.41, 8.83, 16.38], [-2.21, 11.03, 16.38], [-2.19, 11.02, 19.43], [-4.45, 8.85, 19.51], [-4.41, 8.77, 22.67], [-2.15, 11.03, 22.39], [-6.62, 6.62, 7.04], [-0.0, 0.0, 7.01], [-8.82, 4.42, 10.13], [-6.62, 6.62, 10.13], [-6.62, 6.62, 13.26], [0.0, 0.0, 13.26], [0.0, 0.0, 16.38], [-6.62, 6.62, 16.38], [-6.62, 6.58, 19.44], [4.36, 8.79, 19.52], [-4.29, 13.09, 22.7], [-6.7, 6.63, 22.39], [2.21, 6.62, 7.04], [-0.0, 4.41, 7.01], [0.01, 4.42, 10.13], [2.21, 6.62, 10.13], [2.21, 6.62, 13.26], [0.0, 4.41, 13.26], [0.0, 4.41, 16.38], [2.21, 6.62, 16.38], [2.18, 6.59, 19.53], [0.0, 4.41, 19.52], [0.0, 4.4, 22.74], [2.07, 6.65, 23.17], [-2.21, 2.21, 7.04], [-0.0, 8.83, 7.01], [0.01, 8.83, 10.13], [-2.2, 2.21, 10.13], [-2.21, 2.21, 13.26], [0.0, 8.83, 13.26], [0.0, 8.83, 16.38], [-2.21, 2.21, 16.38], [-2.16, 2.22, 19.53], [0.08, 8.85, 19.54], [-0.05, 8.92, 22.74], [-1.97, 2.08, 23.22], [-3.8, 4.63, 46.76], [-2.55, 1.85, 46.76], [0.14, 4.34, 46.16], [-3.18, 3.24, 45.68], [-2.64, 6.78, 45.11], [-1.51, 4.11, 45.12], [-2.62, 1.93, 43.98], [-3.72, 4.55, 43.99], [-2.07, 5.44, 43.47], [-0.96, 2.13, 42.78], [-1.26, 4.16, 42.35], [-2.87, 6.72, 42.34], [-3.98, 4.51, 41.09], [-2.36, 1.96, 41.09], [0.14, 4.34, 40.7], [-3.17, 3.23, 39.95], [-2.62, 6.71, 39.47], [-1.51, 4.16, 39.47], [-2.62, 1.96, 38.31], [-3.73, 4.51, 38.32], [-2.07, 5.44, 37.83], [-0.96, 2.13, 37.09], [-1.26, 4.17, 36.69], [-2.88, 6.71, 36.69], [-3.98, 4.51, 35.42], [-2.36, 1.96, 35.41], [0.14, 4.34, 35.02], [-3.17, 3.23, 34.27], [-2.62, 6.71, 33.79], [-1.51, 4.16, 33.79], [-2.62, 1.96, 32.63], [-3.73, 4.51, 32.64], [-2.07, 5.44, 32.16], [-0.96, 2.13, 31.41], [-1.26, 4.17, 31.02], [-2.88, 6.71, 31.01], [-3.95, 4.54, 29.77], [-2.35, 1.98, 29.73], [0.14, 4.34, 29.36], [-3.1, 3.31, 28.62], [-2.58, 6.88, 28.13], [-1.48, 4.26, 28.14], [-2.53, 2.01, 26.93], [-3.64, 4.68, 27.04], [-2.02, 5.6, 26.44], [-1.01, 2.19, 25.68], [-1.34, 4.26, 25.33], [-2.72, 7.0, 25.43], [-1.6, 9.04, 46.76], [-0.34, 6.26, 46.76], [2.34, 8.75, 46.16], [-0.97, 7.65, 45.68], [-0.43, 11.19, 45.11], [0.7, 8.52, 45.12], [-0.42, 6.34, 43.98], [-1.52, 8.96, 43.99], [0.14, 9.85, 43.47], [1.24, 6.54, 42.78], [0.94, 8.57, 42.35], [-0.67, 11.13, 42.34], [-1.78, 8.92, 41.09], [-0.15, 6.37, 41.09], [2.34, 8.75, 40.7], [-0.96, 7.65, 39.95], [-0.42, 11.13, 39.47], [0.69, 8.58, 39.47], [-0.41, 6.37, 38.31], [-1.52, 8.92, 38.32], [0.14, 9.85, 37.83], [1.24, 6.54, 37.09], [0.95, 8.58, 36.69], [-0.67, 11.12, 36.69], [-1.78, 8.92, 35.42], [-0.15, 6.37, 35.41], [2.34, 8.75, 35.02], [-0.96, 7.65, 34.27], [-0.42, 11.13, 33.79], [0.69, 8.58, 33.79], [-0.41, 6.37, 32.63], [-1.52, 8.92, 32.64], [0.14, 9.85, 32.16], [1.24, 6.54, 31.41], [0.95, 8.58, 31.02], [-0.67, 11.12, 31.01], [-1.74, 8.95, 29.78], [-0.13, 6.39, 29.74], [2.34, 8.75, 29.37], [-0.89, 7.71, 28.64], [-4.81, 2.52, 28.06], [0.73, 8.69, 28.15], [-0.32, 6.46, 26.94], [-1.45, 9.11, 27.08], [0.2, 9.93, 26.43], [1.28, 6.5, 25.68], [0.74, 8.54, 25.34], [-4.86, 2.48, 25.34], [0.61, 2.42, 46.76], [-6.96, 4.05, 46.76], [-4.28, 6.55, 46.16], [-7.59, 5.44, 45.68], [1.78, 4.57, 45.11], [-5.92, 6.32, 45.12], [-7.04, 4.14, 43.98], [0.69, 2.34, 43.99], [-6.48, 7.65, 43.47], [-5.38, 4.33, 42.78], [-5.68, 6.36, 42.35], [1.54, 4.51, 42.34], [0.43, 2.3, 41.09], [-6.77, 4.17, 41.09], [-4.27, 6.54, 40.7], [-7.58, 5.44, 39.95], [1.79, 4.51, 39.47], [-5.93, 6.37, 39.47], [-7.03, 4.17, 38.31], [0.69, 2.3, 38.32], [-6.48, 7.65, 37.83], [-5.38, 4.34, 37.09], [-5.67, 6.37, 36.69], [1.53, 4.51, 36.69], [0.43, 2.3, 35.42], [-6.77, 4.17, 35.41], [-4.27, 6.54, 35.02], [-7.58, 5.44, 34.27], [1.79, 4.51, 33.79], [-5.93, 6.37, 33.79], [-7.03, 4.17, 32.63], [0.69, 2.3, 32.64], [-6.48, 7.65, 32.16], [-5.38, 4.34, 31.41], [-5.67, 6.37, 31.02], [1.53, 4.51, 31.01], [0.41, 2.28, 29.73], [-6.81, 4.13, 29.77], [-4.28, 6.54, 29.3], [-7.66, 5.37, 28.63], [1.76, 4.41, 28.14], [-5.96, 6.19, 28.11], [-7.11, 3.98, 27.06], [0.6, 2.22, 26.92], [-6.53, 7.49, 26.42], [-5.37, 4.26, 26.21], [-5.82, 6.09, 25.41], [1.64, 4.44, 25.33], [2.82, 6.83, 46.76], [-4.75, 8.47, 46.76], [-2.07, 10.96, 46.16], [-5.38, 9.86, 45.68], [3.98, 8.98, 45.11], [-3.71, 10.73, 45.12], [-4.83, 8.55, 43.98], [2.9, 6.75, 43.99], [-4.27, 12.06, 43.47], [-3.17, 8.75, 42.78], [-3.47, 10.78, 42.35], [3.74, 8.93, 42.34], [2.64, 6.71, 41.09], [-4.57, 8.58, 41.09], [-2.07, 10.95, 40.7], [-5.38, 9.85, 39.95], [4.0, 8.92, 39.47], [-3.72, 10.78, 39.47], [-4.82, 8.58, 38.31], [2.89, 6.72, 38.32], [-4.27, 12.06, 37.83], [-3.17, 8.75, 37.09], [-3.46, 10.78, 36.69], [3.74, 8.92, 36.69], [2.64, 6.71, 35.42], [-4.57, 8.58, 35.41], [-2.07, 10.95, 35.02], [-5.38, 9.85, 34.27], [4.0, 8.92, 33.79], [-3.72, 10.78, 33.79], [-4.82, 8.58, 32.63], [2.89, 6.72, 32.64], [-4.27, 12.06, 32.16], [-3.17, 8.75, 31.41], [-3.46, 10.78, 31.02], [3.74, 8.92, 31.01], [2.63, 6.69, 29.73], [-4.6, 8.55, 29.77], [-2.07, 10.95, 29.28], [-5.45, 9.78, 28.62], [3.95, 8.82, 28.15], [-3.74, 10.57, 28.05], [-4.9, 8.4, 27.04], [2.8, 6.67, 26.93], [-4.36, 11.99, 26.42], [-3.18, 8.84, 26.21], [-3.73, 10.6, 25.33], [3.92, 8.97, 25.33]], "largest_force_eV_per_A": 0.027}, "run_times": ["structure search with the learned potential PET-MAD and D3 (252 atoms): 663 s on 16 vCPUs (AMD EPYC).", "r²SCAN+rVV10 potentials and edges of a bulk crystal in our DFT code, 2 runs (2 to 12 atoms): 5 to 8 s each on 16 vCPUs (AMD EPYC).", "HSE06 band edges of a bulk crystal in our DFT code, 2 runs (2 to 12 atoms): 7 to 11 s each on 16 vCPUs (AMD EPYC).", "r²SCAN+rVV10 relaxation of a slab in our DFT code, 3 runs (60 to 252 atoms): 19 to 651 s each on 16 vCPUs (AMD EPYC, Intel Xeon).", "r²SCAN+rVV10 single point of a slab in our DFT code, 3 runs (60 to 252 atoms): 33 to 222 s each on 16 vCPUs (Intel Xeon)."]}